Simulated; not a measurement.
{"material": "Fddd Sc₂Te₃(001) on I-42d AgInSe₂(110)", "family": "junctions of semiconductors and insulators", "design": {"substrate": "AgInSe2", "film": "Sc2Te3", "fit": 1}, "method": "One abrupt interface between two stoichiometric slabs in vacuum, at 0 K, with the film strained to the substrate. Indices are on the axes of each space group's standard setting. Each crystal was relaxed beforehand in r²SCAN+rVV10 in VASP. The learned potential PET-MAD ranked its faces and endings, and with D3 chose the arrangement, and but for magnetic metals and some other magnets set the film's thinning and inner displacements and each slab's far face, which DFT holds as they are. r²SCAN+rVV10 in our DFT code (PAW, 480 eV, dipole correction) relaxed up to 6 Å on each side of the interface, and the same atoms of each slab alone, for up to three pairs of endings. The values are those of the pair with the highest work of separation less the cost of its two cuts, which is the potential's less what the bare slabs gain in DFT. Band edges are those of the unstrained bulk crystals in HSE06, plus any spin–orbit shift from r²SCAN in VASP, lined up by the atoms' potentials in each slab's middle, and followed to the interface along any field there.", "check_against_measurements": {"summary": "The valence offsets were compared with published measurements on 103 pairs, whatever face was measured, and the conduction offsets on 40, many of them derived from measured gaps. They were 0.91 and 0.93 eV off (root mean square). Half of the valence offsets were within 0.38 eV, but 19 missed by over 1 eV, and the worst by 3.9 eV. Sorted afterwards, those with a face that is said to be made neutral by a partly filled plane, or with a warning of a field, did no better than predicting no change, and those with a gap of over 6 eV were about 1.2 eV off. The work and the dipole are unchecked. About a fifth of the library was added after this comparison: most of its magnets, ordered alloys and semimetals, every crystal of over 24 atoms, and those with Pr, Nd or a noble gas.", "properties": {"valence offset": {"bar": "missed, with a mean error in a change of 0.92 eV, against a bar of 0.35 and 1.76 for predicting no change", "least_change_taken_as_resolved": "0.95 eV"}, "conduction offset": {"bar": "missed, with a mean error in a change of 0.70 eV, against a bar of 0.35 and 1.42 for predicting no change", "least_change_taken_as_resolved": "0.95 eV"}}}, "known_limit": "Our DFT code often warns that a k-mesh, which is shifted off Γ, lacks the crystal's symmetry. For 107 bulk crystals with that warning, the HSE06 gaps were within 0.1 eV of VASP's. Its effect on the slabs is untested.", "warnings": ["Nothing tests how far the two crystals would react in time, or whether this interface could be grown. Other faces, endings or oxygen contents can give very different values."], "caution": "Some of these results are doubtful; see the notes after them.", "substrate": {"formula": "AgInSe2", "space_group": "I-42d", "lattice_lengths_A": [6.128, 6.128, 11.779], "face": "(110)", "cells_in_the_ending": 1, "outer_planes_before_relaxing": "AgInSe₂, AgInSe₂ at 2.2 Å", "on_the_relaxed_bare_face": "each element's outermost atom lies at a depth of 0.0 Å for Se, 1.1 Å for In and 1.2 Å for Ag", "hse06_gap_eV": 0.88, "r2scan_rvv10_gap_without_spin_orbit_coupling_eV": 0.36, "spin_orbit_coupling_included": true, "bare_ionisation_energy_eV": 5.92, "bare_electron_affinity_eV": 5.03}, "film": {"formula": "Sc2Te3", "space_group": "Fddd", "lattice_lengths_A": [8.261, 11.688, 24.725], "face": "(001)", "cells_in_the_ending": 1, "outer_planes_before_relaxing": "ScTe₂, Sc₂Te₂ at 2.1 Å", "on_the_relaxed_bare_face": "each element's outermost atom lies at a depth of 0.0 Å for Te and 0.5 Å for Sc", "note": "The lattice lengths are the unstrained crystal's, and the bare levels the strained film's.", "hse06_gap_eV": 0.33, "r2scan_rvv10_gap_without_spin_orbit_coupling_eV": 0.25, "spin_orbit_coupling_included": true, "bare_ionisation_energy_eV": 4.8, "bare_electron_affinity_eV": 4.47}, "fit": "1 cell of Sc₂Te₃(001) on 1 of AgInSe₂(110), with [110] along [1-11], in 51.0 Å² and 84 atoms; the film is strained by +4.9% and +0.8% in the plane and −1.4% along its normal", "values": {"valence_offset_eV": 0.93, "conduction_offset_eV": 0.38, "work_of_separation_J_per_m2": 0.86, "shortest_distance_across_A": 2.74, "interface_dipole_eV": -0.19, "alignment": "a broken gap (type III), with the lower conduction edge in AgInSe₂ and the higher valence edge in Sc₂Te₃"}, "standard_errors": {"valence_offset_eV": 0.2, "conduction_offset_eV": 0.2, "interface_dipole_eV": 0.2}, "definitions": {"valence_offset_eV": "The film's valence edge less the substrate's.", "conduction_offset_eV": "The film's conduction edge less the substrate's.", "work_of_separation_J_per_m2": "The energy to part the interface into two relaxed slabs, with the film still strained.", "shortest_distance_across_A": "The shortest distance between an atom of the substrate and one of the film.", "interface_dipole_eV": "How far joining raises the film's levels against the substrate's, from where a common vacuum level puts them.", "standard_errors": "Rough allowances for tied endings, a field in a slab, charge in r²SCAN's bands or a semimetal's gap on the k-mesh. They aren't statistical, and leave out the method's own error."}, "search": ["the learned potential PET-MAD, with D3's dispersion, relaxed 32 placings, and has a work of separation of 0.88 J/m² for this one", "AgInSe₂ ends, before relaxing and in one cell of its face, in AgInSe₂, AgInSe₂ at 2.2 Å", "Sc₂Te₃ ends, before relaxing and in one cell of its face, in ScTe₂, Sc₂Te₂ at 2.1 Å"], "other_endings": [], "bonding": "shortest distance across 2.74 Å (Sc–Se, the film's atom first); contacts within 1.17 times their covalent radii and 0.7 Å of both atoms' shortest: Sc–Se 3.9 per nm² at 2.74–2.99 Å, Te–In 2.0 per nm² at 2.78 Å, Sc–Ag 2.0 per nm² at 2.93 Å, Te–Ag 2.0 per nm² at 2.94 Å", "structure": {"cell_A": [[7.312, 0.0, 0.0], [-2.176, 6.981, 0.0], [0.0, 0.0, 60.48]], "symbols": "Se Ag In Se Se Ag In Se Se Ag In Se Se Ag In Se Se Ag In Se Se Ag In Se Se Ag In Se Se Ag In Se Se Ag In Se Se Ag In Se Se Ag In Se Te Te Sc Sc Te Te Sc Sc Te Te Te Te Sc Sc Te Te Sc Sc Te Te Te Te Sc Sc Te Te Sc Sc Te Te Te Te Sc Sc Te Te Sc Sc Te Te", "substrate_atoms": 44, "positions_from_the_learned_potential_A": [[2.7, 6.18, 6.96], [2.33, 3.94, 8.13], [6.84, 0.23, 8.08], [0.02, 2.69, 7.5], [-0.86, 6.19, 9.63], [1.83, 6.79, 9.33], [-1.11, 3.61, 9.64], [3.83, 2.53, 9.71], [0.09, 2.65, 11.76], [7.29, 0.0, 11.78], [2.56, 3.46, 11.78], [2.64, 6.07, 11.77], [3.74, 2.6, 13.92], [6.22, 3.49, 13.94], [3.66, 0.0, 13.94], [-0.98, 6.13, 13.97], [2.68, 6.13, 16.09], [2.57, 3.49, 16.11], [7.31, 0.0, 16.11], [0.08, 2.6, 16.13], [-1.0, 6.09, 18.25], [3.66, 0.0, 18.28], [6.22, 3.49, 18.28], [3.77, 2.64, 18.3], [0.11, 2.64, 20.42], [7.31, 0.0, 20.44], [2.57, 3.49, 20.44], [2.65, 6.09, 20.47], [3.74, 2.6, 22.59], [6.22, 3.49, 22.61], [3.66, 0.0, 22.61], [-0.98, 6.13, 22.63], [2.65, 6.12, 24.78], [2.38, 3.49, 24.63], [5.12, 6.93, 24.77], [-0.05, 2.54, 24.85], [-0.81, 6.0, 26.78], [3.86, 0.19, 26.98], [6.05, 3.43, 26.99], [3.54, 2.79, 26.94], [-0.07, 2.6, 29.16], [4.99, 6.86, 28.65], [2.38, 3.69, 29.12], [2.47, 6.29, 29.3], [2.64, 6.1, 53.52], [-0.22, 2.78, 53.52], [4.87, 4.44, 53.01], [5.95, 0.95, 51.54], [3.57, 2.64, 51.34], [-1.14, 6.24, 51.34], [1.21, 4.44, 51.55], [4.87, 4.44, 49.35], [-0.06, 2.76, 49.46], [2.48, 6.13, 49.46], [-1.19, 6.14, 47.38], [3.61, 2.74, 47.37], [1.21, 4.44, 47.38], [4.86, 4.44, 45.34], [2.48, 6.15, 45.37], [-0.05, 2.74, 45.37], [2.3, 0.95, 45.4], [1.21, 4.44, 43.35], [3.55, 2.65, 43.36], [-1.13, 6.23, 43.37], [-0.04, 2.74, 41.28], [2.46, 6.14, 41.28], [2.3, 0.95, 41.29], [1.21, 4.44, 39.25], [-1.14, 6.23, 39.28], [3.56, 2.66, 39.27], [5.95, 0.95, 39.3], [2.3, 0.95, 37.26], [2.52, 6.23, 37.27], [-0.1, 2.65, 37.27], [3.54, 2.62, 35.19], [-1.16, 6.19, 35.26], [5.94, 0.95, 35.21], [2.2, 0.88, 33.21], [-0.15, 2.62, 33.17], [2.52, 6.19, 33.23], [4.88, 4.51, 33.25], [5.99, 0.78, 31.17], [-1.12, 6.11, 31.21], [3.68, 2.61, 31.33]], "relaxed_positions_A": [[2.7, 6.18, 6.96], [2.33, 3.94, 8.13], [6.84, 0.23, 8.08], [0.02, 2.69, 7.5], [-0.86, 6.19, 9.63], [1.83, 6.79, 9.33], [-1.11, 3.61, 9.64], [3.83, 2.53, 9.71], [0.09, 2.65, 11.76], [7.29, 0.0, 11.78], [2.56, 3.46, 11.78], [2.64, 6.07, 11.77], [3.74, 2.6, 13.92], [6.22, 3.49, 13.94], [3.66, 0.0, 13.94], [-0.98, 6.13, 13.97], [2.68, 6.13, 16.09], [2.57, 3.49, 16.11], [7.31, 0.0, 16.11], [0.08, 2.6, 16.13], [-1.0, 6.09, 18.25], [3.66, 0.0, 18.28], [6.22, 3.49, 18.28], [3.77, 2.64, 18.3], [0.11, 2.64, 20.42], [7.31, 0.0, 20.44], [2.57, 3.49, 20.44], [2.65, 6.09, 20.47], [3.74, 2.6, 22.59], [6.22, 3.49, 22.61], [3.66, 0.0, 22.61], [-0.98, 6.13, 22.63], [2.65, 6.12, 24.77], [2.37, 3.48, 24.64], [5.12, 6.93, 24.78], [-0.06, 2.54, 24.86], [-0.81, 6.0, 26.76], [3.86, 0.2, 26.99], [6.06, 3.44, 27.01], [3.54, 2.81, 26.94], [-0.05, 2.59, 29.15], [4.99, 6.85, 28.65], [2.38, 3.7, 29.12], [2.48, 6.29, 29.29], [2.65, 6.09, 53.53], [-0.21, 2.78, 53.53], [4.88, 4.43, 53.02], [5.96, 0.95, 51.55], [3.57, 2.64, 51.35], [-1.14, 6.24, 51.35], [1.22, 4.44, 51.56], [4.87, 4.44, 49.36], [-0.05, 2.75, 49.47], [2.48, 6.12, 49.47], [-1.19, 6.14, 47.38], [3.62, 2.73, 47.38], [1.22, 4.44, 47.39], [4.87, 4.43, 45.35], [2.48, 6.15, 45.38], [-0.05, 2.73, 45.38], [2.3, 0.95, 45.41], [1.22, 4.44, 43.36], [3.56, 2.64, 43.37], [-1.12, 6.23, 43.38], [-0.04, 2.74, 41.29], [2.47, 6.13, 41.29], [2.31, 0.95, 41.3], [1.21, 4.44, 39.26], [-1.13, 6.22, 39.29], [3.57, 2.66, 39.28], [5.96, 0.94, 39.31], [2.3, 0.95, 37.27], [2.53, 6.23, 37.28], [-0.1, 2.65, 37.28], [3.55, 2.62, 35.18], [-1.16, 6.19, 35.26], [5.94, 0.95, 35.22], [2.21, 0.88, 33.21], [-0.14, 2.61, 33.16], [2.53, 6.18, 33.22], [4.89, 4.5, 33.25], [5.99, 0.78, 31.17], [-1.12, 6.1, 31.22], [3.68, 2.61, 31.32]], "largest_force_eV_per_A": 0.022}, "notes_on_the_results": {"warnings": ["r²SCAN all but closes Sc₂Te₃'s gap, so its edges are less sure.", "In r²SCAN's narrower gaps the two crystals' bands overlap, so charge that passes between them may make the offsets too small."]}, "run_times": ["structure search with the learned potential PET-MAD and D3 (84 atoms): 132 s on 16 vCPUs (AMD EPYC).", "r²SCAN+rVV10 potentials and edges of a bulk crystal in our DFT code, 2 runs (8 to 20 atoms): 7 to 26 s each on 16 vCPUs (AMD EPYC, Intel Xeon).", "HSE06 band edges of a bulk crystal in our DFT code (8 atoms): 14 s on 16 vCPUs (AMD EPYC).", "HSE06 band edges of a bulk crystal in our DFT code (20 atoms): 36 s on 60 vCPUs (AMD EPYC).", "r²SCAN+rVV10 relaxation of a slab in our DFT code, 3 runs (40 to 84 atoms): 47 to 111 s each on 16 vCPUs (Intel Xeon).", "r²SCAN+rVV10 single point of a slab in our DFT code, 3 runs (40 to 84 atoms): 25 to 104 s each on 16 vCPUs (AMD EPYC)."]}